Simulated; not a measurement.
{"formula": "Sc4BiP3", "space_group": "P6_3/mmc", "property": "plasma frequency and Fermi velocity", "method": {"name": "r²SCAN", "program": "The DFT code and BoltzTraP2 26.3.1", "known_error": "In our tests on 28 metals, its plasma frequencies missed the measured ones by 13% in the median and were mostly too high, most of all in the magnets Fe and FeSn, at 1.7 and 2.6 times the measured."}, "notes": ["BoltzTraP2 interpolated the bands from 6664 irreducible k-points. The sums over the Fermi surface are at 300 K, without spin–orbit coupling. The plasma frequency is Drude's, unscreened. All electrons are taken to have one mean free path λ, which isn't calculated. Correlations that make electrons heavier are left out."], "values": {"plasma_frequency_eV": 2.93, "rms_fermi_velocity_1e5_m_per_s": 4.98, "resistivity_times_mean_free_path_1e-16_ohm_m2": 30.3, "lowest_plasma_frequency_eV": 1.0, "highest_plasma_frequency_eV": 3.52, "resistivity_times_mean_free_path_along_best_axis_1e-16_ohm_m2": 21.2, "resistivity_times_mean_free_path_along_worst_axis_1e-16_ohm_m2": 216}, "structure": {"cell": {"a": 3.81, "c": 26.196}, "sites": [["Sc", "4e", 0, 0, 0.1696], ["Sc", "4f", "1/3", "2/3", 0.0567], ["Bi", "2c", "1/3", "2/3", 0.25], ["P", "2a", 0, 0, 0], ["P", "4f", "1/3", "2/3", 0.6167]], "relaxed_in": "r²SCAN", "starting_structure": "a guess, made by putting other elements into another crystal's structure, and relaxing or resizing it with learned potentials"}, "ground_state": {"method": "r²SCAN", "program": "dft", "energy_above_hull_meV_per_atom": 0, "magnetic_order": "none"}, "notes_on_the_results": {"notes": ["The plasma frequency is 3.52 eV in the ab plane and 1.00 along c, with a root mean square of 2.93. On their own k-mesh, these sums have 0.27 states per eV and atom at the Fermi level.", "The resistivity times λ is 21.2 × 10⁻¹⁶ Ω m² in the ab plane and 216 along c, with a harmonic mean of 30.3."]}, "run_times": {"this_property": ["r²SCAN single point with band energies, 18 runs (16 atoms, 200 k-points): from 11 s (bands at 38 k-points) to 79 s (bands at 1,333 k-points) on 16 vCPUs (AMD EPYC), summing to 12 min.", "BoltzTraP2, band interpolation and Boltzmann transport, 6 runs (16 atoms, 8 bands): from 3 s (38 irreducible k-points) to 61 s (2,520 irreducible k-points) on 4 vCPUs (AMD EPYC), summing to 82 s.", "BoltzTraP2, band interpolation and Boltzmann transport (16 atoms, 8 bands, 6,664 irreducible k-points): 6.2 min on 32 vCPUs (AMD EPYC).", "Together these used 6.7 vCPU-hours."]}}